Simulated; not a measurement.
{"reaction": "MoH2Cp2 + cyclo[NHSiH2NHSiH2] → MoH(NHSiH2NHSiH3)Cp2", "site": "cyclo[NHSiH2NHSiH2] stands for a silazane ring of two Si. The surface is silicon nitride.", "what": "Exchange, which opens the ring. It breaks Mo–H and Si–N, and makes Mo–N and Si–H.", "abbreviations": {"Cp": "cyclopentadienyl, C5H5"}, "about": "In area-selective deposition, unwanted growth often starts at a few sites or flaws of the surface that should stay bare. This is one first reaction at such a site, of a precursor, a fragment of one, an inhibitor, a co-reactant or a by-product. The second reactant is a small molecule that stands for one site of a surface, and its other groups only cap the bonds that would go on into the solid. It's free in the gas, so it lacks the solid's stiffness, crowding and neighbouring sites, and a cap that bends round and binds can set a value or a trend. Each molecule is taken as a monomer, though some dimerise, as many of Al's do. The entropies and rates are those of two free molecules, so they don't give a chance of sticking to a surface. The reaction was listed by rule, so the same pair may react faster in another way, and its molecules may never have been made. A complex may be held by a cap, and needn't be the lowest. Formulas show which atoms were joined at the start, and no multiple bonds.", "method": {"program": "PySCF 2.15.1, in Gaussian basis sets with density fitting. Elements beyond Kr have scalar-relativistic core potentials, and lighter ones no relativity.", "search": "The learned potential OrbMol-v2 searched each molecule's shapes, conformers and spins. It sought the path from random guesses with the bonds half made, and by drawing the free molecules together, and followed each saddle down on both sides. Isomers of one complex are taken to interconvert freely.", "structures": "The lowest few forms of each molecule and the lowest path's saddles were relaxed in ωB97X-D3(BJ), in def2-TZVP with def2-SVP on C and H. So were that path's intermediates, and the reactants' complex and the deepest one where the potential binds them by over 34 kJ/mol, in one whole spin. That functional also gave the harmonic vibrations (by finite differences), the dipoles, the Mayer bond orders and the Hirshfeld charges, whose free atoms are spherical, spin-restricted Hartree–Fock ones.", "energies": "Single points on those structures in def2-TZVPD, with no counterpoise correction. ωB97M-V is the main method, and each molecule has the spin that is lowest in it. Open shells are unrestricted, and so is a singlet saddle, pair's complex or molecule with a partly filled d shell, where ωB97X-D3(BJ) finds that lower. Those states were tested for stability only in that functional, from which the others start. The d⁰ molecules of Cr, Ru and Os were tested too, unless a doubt says otherwise, but are taken as open shells only where all four functionals prefer that by 8 kJ/mol or more, since exact exchange favours it. Other singlet molecules are restricted and untested. r²SCAN has no exact exchange, and usually puts barriers too low. Spin–orbit coupling is left out, but for the levels of free O, OH and halogen atoms, which are from separate first-order PBE0 runs in our DFT code.", "thermal_terms": "Ideal gases at 1 bar, of rigid rotors with unscaled harmonic vibrations, each in one conformer. The entropy of modes under about 100 cm⁻¹ is damped by Grimme's formula. All the methods share these terms."}, "known_errors": ["Against measurements on small molecules, ωB97M-V missed three of our five marks. Its reaction enthalpies are off by 7 kJ/mol on average (8%) in 27 cases with no transition metal, which passed, and by 20 (24%) in 14 with one, which missed. Its 16 rates of abstraction are off threefold on average, which passed. Its 12 other rates are off twentyfold, and their changes between like cases by 106%, which missed. The worst are its only two of transition metals: Ti(NMe2)4 with NH3 is ten million times too slow, for no known reason, and Fe(CO)4 with H2, which changes spin, 20,000 times too fast. Its 20 activation energies are off by 7 kJ/mol (42%), which missed. In that order CCSD(T), which lacks that Ti case, is off by 6%, 16%, elevenfold, eightfold and 21%. Four more cases have no calculated rate. Nearly all the rates are of silanes and germanes, and none is of Mo, W, Ru, Rh or Ir, nor of an exchange between centres, a silylation, an addition to an oxo or a transfer of O.", "In 47 random cases with a rate, most of them small, a separate search from other random starts gave one over ten times higher in 1 (2%), by 300,000 times, and over ten times lower in 2.", "DFT refines only the potential's lowest saddle for a stage, unless that fails. ", "No site's model was checked against a measurement on a surface. So a small difference between two sites may be chance."], "molecules": {"MoH2Cp2": {"spin": "singlet", "reacting_bonds": ["Mo–H 1.67 Å, order 0.84"], "charges_e": ["Mo +0.35"], "dipole_D": 1.38, "symmetry_number": 2}, "cyclo[NHSiH2NHSiH2]": {"spin": "singlet", "reacting_bonds": ["Si–N 1.73 Å, order 1.05"], "charges_e": ["Si +0.42"], "dipole_D": 0.0, "symmetry_number": 4}, "MoH(NHSiH2NHSiH3)Cp2": {"spin": "singlet", "reacting_bonds": ["Mo–N 2.09 Å, order 0.77", "Si–H 1.48 Å, order 0.95"], "charges_e": ["Mo +0.49", "Si +0.33"], "dipole_D": 4.22, "symmetry_number": 1}}, "the_parted_bond_in_the_product": "Mo–H 4.41 Å, order 0.00", "reaction_enthalpy_at_298_K_kJ_mol": {"ωB97M-V": 0.6, "PW6B95-D3(BJ)": 0.2, "PBE0-D3(BJ)": -1.5, "r²SCAN-D4": -3.9, "range": "4.5 kJ/mol, of values near zero", "signs": "too near zero to tell"}, "of_which_zero_point_kJ_mol": 5.8, "reaction_entropy_at_298_K_J_mol_K": -152.4, "ωB97M-V_reaction_free_energy_at_1_bar_kJ_mol": {"100 °C": 58.5, "200 °C": 75.0, "300 °C": 91.6, "400 °C": 108.1}, "paths": [{"whole_spin": "singlet", "tries": 232, "path": "The lowest found, which DFT didn't confirm whole, so it has no rate. A lower one may exist.", "stages": [{"no_saddle_in_DFT": "The potential has one between the reactants' complex and the product. DFT converged no saddle from it.", "electronic_energy_of_the_potentials_saddle_over_the_free_reactants_kJ_mol": {"ωB97M-V": 162.1, "PW6B95-D3(BJ)": 151.4, "PBE0-D3(BJ)": 148.7, "r²SCAN-D4": 142.6, "range": "19.5 kJ/mol, 13% of their mean size", "signs": "agree"}}]}], "doubts": ["Some of these results are doubtful; see the notes after them."], "notes_on_the_results": {"doubts": ["cyclo[NHSiH2NHSiH2] has an imaginary mode, of 164i cm⁻¹, which is counted as real. A lower structure may lie near.", "On the potential the singlet saddle's descent towards the products stops in a strained form, about 181 kJ/mol over them. The way between the two wasn't sought, so the barrier may be higher.", "On the potential the singlet saddle's descent towards the reactants stops in a strained form, about 124 kJ/mol over them. The way between the two wasn't sought, so the barrier may be higher."]}, "run_times": ["search over shapes, conformers and spins, with the learned potential OrbMol-v2, 2 runs (10 to 23 atoms): 28 to 127 s each on 4 vCPUs (AMD EPYC, Intel Xeon).", "ωB97X-D3(BJ) relaxations and vibrations, and single points in four functionals, in PySCF, 2 runs (10 to 23 atoms): 187 to 2,501 s each on 8 vCPUs (AMD EPYC).", "search over shapes, conformers and spins, with the learned potential OrbMol-v2 (33 atoms): 557 s on 16 vCPUs (AMD EPYC).", "ωB97X-D3(BJ) relaxations and vibrations, and single points in four functionals, in PySCF (33 atoms): 10,728 s on 16 vCPUs (AMD EPYC).", "search for a reaction's path, with the learned potential OrbMol-v2, 2 runs (33 atoms): 2,857 to 3,805 s each on 16 vCPUs (AMD EPYC).", "ωB97X-D3(BJ) saddle search and vibrations, and single points in four functionals, in PySCF (33 atoms): 49,689 s on 16 vCPUs (AMD EPYC)."]}